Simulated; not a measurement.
{"formula": "Li2GdIO6", "space_group": "R-3", "property": "Bader charges", "method": {"name": "r²SCAN, with Bader's analysis of the density", "program": "our DFT code", "known_error": "In our tests on over 100 crystals, our DFT code's and VASP's mean charges of an element differed by 0.01 e in the median, and by about 0.3 e at most, in perchlorates, where our DFT code's match a calculation with all the electrons."}, "notes": ["A Bader charge is not an oxidation state: in a salt it's usually smaller, and in an alloy it also counts how the atoms share the space.", "Our own script averages the atoms' charges, and gives any maximum of the density on a bond between two like atoms of a non-metal or metalloid to those atoms.", "The values leave out spin–orbit coupling.", "The remaining notes are on the crystal's structure and ground state.", "The gap in r²SCAN is typically 20 to 30% too narrow, by our tests.", "r²SCAN can choose the wrong magnetic order, or give one to a crystal that really has none."], "caution": "The crystal's structure or ground state is in some doubt; see the notes after the results.", "values": {"mean_charges_e": {"Li": 0.9, "Gd": 2.27, "I": 3.71, "O": -1.3}, "mean_basin_volumes_Å3": {"Li": 3.0, "Gd": 15.1, "I": 8.2, "O": 14.8}}, "structure": {"cell": {"a": 5.149, "c": 15.444}, "sites": [["Li", "6c", 0, 0, 0.1975], ["Gd", "3a", 0, 0, 0], ["I", "3b", 0, 0, 0.5], ["O", "18f", 0.0175, 0.3087, 0.569]], "relaxed_in": "r²SCAN", "starting_structure": "a guess, made by putting other elements into another crystal's structure, and relaxing or resizing it with learned potentials"}, "ground_state": {"method": "r²SCAN", "program": "our DFT code", "energy_above_hull_meV_per_atom": 0, "magnetic_order": "ferromagnetic", "kind_of_order_is_decided_in_this_method": false}, "notes_on_the_results": {"notes": ["The remaining notes are on the crystal's structure and ground state.", "The magnetic order is undecided, since the lowest states are too close to rank with confidence.", "The gap depends on the order: in r²SCAN and on the same k-points, another state, with opposed spins and no net moment, has a gap that is 0.16 eV wider."]}, "run_times": {"this_property": ["Our DFT code, r²SCAN single point with Bader charges (10 atoms, 392 k-points, spin-polarised): 25 s on 16 vCPUs (Intel Xeon)."]}}